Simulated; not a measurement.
{"material": "Ca2Pt2Cd", "structure_type": "space group Immm", "space_group": "Immm (71)", "method": "Plane-wave PAW DFT, on a perfect, fully ordered crystal. r²SCAN, PBEsol and RPBE each relaxed it at 0 K within its space group, and searched its primitive cell for a lower electronic or magnetic state. Each keeps its own lattice. The main method is r²SCAN, whose lattice and moments any further method takes, with no such search. Spin–orbit coupling is left out unless it's named. The values are thermal means at 295 K over the interpolated bands' Fermi surface, of both spins. ρλ is the resistivity times the mean free path if every state has the same path, and at equal specularity and reflection a lower one usually means that walls and grain boundaries cost less. Its mean is that of the mean conductivity. The ballistic conductance is per area of the named plane. Sheets are counted in the double-zone scheme where the space group sticks bands together. These values have no lab check of their own.", "conventional_cell_by_method": {"r²SCAN": {"a_A": 4.4431, "b_A": 5.879, "c_A": 8.5267}, "PBEsol": {"a_A": 4.4335, "b_A": 5.795, "c_A": 8.4614}, "RPBE": {"a_A": 4.5264, "b_A": 5.9998, "c_A": 8.7096}}, "primitive_cell_in_r²SCAN": {"vectors_A": [[-2.2215, 2.9395, 4.2634], [2.2215, -2.9395, 4.2634], [2.2215, 2.9395, -4.2634]], "fractional_sites": [["Ca", 0.2986, 0.2986, 0.0], ["Ca", 0.7014, 0.7014, 0.0], ["Pt", 0.2747, 0.0, 0.2747], ["Pt", 0.7253, 0.0, 0.7253], ["Cd", 0.0, 0.5, 0.5]]}, "by_method": {"r²SCAN": {"rho_lambda_1e-16_ohm_m2": {"along a": 11.4, "along b": 14.0, "along c": 21.6, "mean": 14.6}, "ballistic_conductance_1e15_S_m2": {"(001)": 0.362, "(100)": 0.569, "(010)": 0.537, "(110)": 0.574, "(101)": 0.565, "(011)": 0.5, "(111)": 0.556, "mean over all planes": 0.513}, "area_of_both_spins_per_A2": 20.9, "mean_speed_1e5_m_s": 7.68, "states_per_eV_and_atom": 0.403}, "PBEsol": {"rho_lambda_1e-16_ohm_m2": {"along a": 11.1, "along b": 14.0, "along c": 20.7, "mean": 14.3}, "ballistic_conductance_1e15_S_m2": {"(001)": 0.374, "(100)": 0.586, "(010)": 0.543, "(110)": 0.585, "(101)": 0.581, "(011)": 0.51, "(111)": 0.568, "mean over all planes": 0.525}, "area_of_both_spins_per_A2": 21.4, "mean_speed_1e5_m_s": 7.25, "states_per_eV_and_atom": 0.43}, "RPBE": {"rho_lambda_1e-16_ohm_m2": {"along a": 12.3, "along b": 14.1, "along c": 21.9, "mean": 15.2}, "ballistic_conductance_1e15_S_m2": {"(001)": 0.356, "(100)": 0.536, "(010)": 0.527, "(110)": 0.546, "(101)": 0.535, "(011)": 0.49, "(111)": 0.531, "mean over all planes": 0.494}, "area_of_both_spins_per_A2": 20.2, "mean_speed_1e5_m_s": 7.38, "states_per_eV_and_atom": 0.428}, "r²SCAN with spin–orbit coupling": {"rho_lambda_1e-16_ohm_m2": {"along a": 12.2, "along b": 16.3, "along c": 23.0, "mean": 16.0}, "ballistic_conductance_1e15_S_m2": {"(001)": 0.338, "(100)": 0.534, "(010)": 0.476, "(110)": 0.522, "(101)": 0.531, "(011)": 0.446, "(111)": 0.506, "mean over all planes": 0.467}, "area_of_both_spins_per_A2": 19.1, "mean_speed_1e5_m_s": 7.19, "states_per_eV_and_atom": 0.391}, "LAK": {"rho_lambda_1e-16_ohm_m2": {"along a": 11.6, "along b": 13.9, "along c": 21.8, "mean": 14.7}, "ballistic_conductance_1e15_S_m2": {"(001)": 0.36, "(100)": 0.563, "(010)": 0.537, "(110)": 0.569, "(101)": 0.559, "(011)": 0.5, "(111)": 0.552, "mean over all planes": 0.51}, "area_of_both_spins_per_A2": 20.8, "mean_speed_1e5_m_s": 7.75, "states_per_eV_and_atom": 0.396}, "TASK": {"rho_lambda_1e-16_ohm_m2": {"along a": 11.3, "along b": 13.9, "along c": 22.8, "mean": 14.7}, "ballistic_conductance_1e15_S_m2": {"(001)": 0.347, "(100)": 0.569, "(010)": 0.538, "(110)": 0.577, "(101)": 0.563, "(011)": 0.494, "(111)": 0.557, "mean over all planes": 0.51}, "area_of_both_spins_per_A2": 20.8, "mean_speed_1e5_m_s": 8.26, "states_per_eV_and_atom": 0.371}, "HSE06": {"rho_lambda_1e-16_ohm_m2": {"along a": 11.4, "along b": 14.6, "along c": 20.6, "mean": 14.6}, "ballistic_conductance_1e15_S_m2": {"(001)": 0.376, "(100)": 0.571, "(010)": 0.523, "(110)": 0.569, "(101)": 0.569, "(011)": 0.494, "(111)": 0.553, "mean over all planes": 0.512}, "area_of_both_spins_per_A2": 20.9, "mean_speed_1e5_m_s": 9.06, "states_per_eV_and_atom": 0.336}}, "mean_rho_lambda": {"range_across_methods_as_percent_of_their_mean": 12.0, "over_copper's_in_the_same_functional": {"r²SCAN": 2.22, "PBEsol": 2.19, "RPBE": 2.19, "r²SCAN with spin–orbit coupling": 2.44, "LAK": 2.23, "TASK": 2.24, "HSE06": 2.22}}, "sheets_in_r²SCAN_at_0_K_with_at_least_1_percent_of_the_area": [{"copies": 1, "form": "open", "percent_of_the_area": 50.0, "mean_speed_1e5_m_s": 8.33}, {"copies": 1, "form": "open", "percent_of_the_area": 25.0, "mean_speed_1e5_m_s": 6.67}, {"copies": 2, "form": "closed, around electrons", "percent_of_the_area": 25.0, "mean_speed_1e5_m_s": 7.25}], "percent_of_the_projected_states_within_0.1_eV_of_the_Fermi_level_in_r²SCAN": {"Ca s": 29, "Ca p": 5, "Ca d": 13, "Pt s": 9, "Pt p": 11, "Pt d": 18, "Cd s": 7, "Cd p": 8}, "run_times": ["r²SCAN relaxation of the crystal, with a search for lower electronic states, in the DFT code (5 atoms): 1,036 s on 32 vCPUs (Intel Xeon).", "PBEsol relaxation of the crystal, with a search for lower electronic states, in the DFT code (5 atoms): 399 s on 32 vCPUs (Intel Xeon).", "RPBE relaxation of the crystal, with a search for lower electronic states, in the DFT code (5 atoms): 829 s on 32 vCPUs (Intel Xeon).", "r²SCAN Fermi surface, in the DFT code (5 atoms): 78 s on 16 vCPUs (AMD EPYC).", "PBEsol Fermi surface, in the DFT code (5 atoms): 24 s on 16 vCPUs (Intel Xeon 6975P-C).", "RPBE Fermi surface, in the DFT code (5 atoms): 49 s on 16 vCPUs (Intel Xeon 6975P-C).", "r²SCAN with spin–orbit coupling Fermi surface, in the DFT code (5 atoms): 154 s on 16 vCPUs (AMD EPYC).", "LAK Fermi surface, in the DFT code (5 atoms): 82 s on 16 vCPUs (Intel Xeon Platinum 8124M).", "TASK Fermi surface, in the DFT code (5 atoms): 53 s on 16 vCPUs (AMD EPYC 9755).", "HSE06 Fermi surface, in the DFT code (5 atoms): 184 s on 16 vCPUs (Intel Xeon)."]}